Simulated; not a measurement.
{"formula": "BaPtCm2O5", "space_group": "P4/mbm", "property": "altermagnetism and spin splitting", "method": {"name": "r²SCAN", "program": "dft", "known_error": "Its classing of a given order agreed with a second analysis for all 137 antiferromagnets in our tests, so it is as sure as the calculated order and structure."}, "notes": ["The values leave out spin–orbit coupling.", "The remaining notes are on the crystal's structure and ground state.", "Nearly all the compounds of Cm from which the hull is built are copies of like elements' compounds, so a missing competing phase is likelier than usual.", "The gap in r²SCAN is typically 20 to 30% too narrow, by our tests.", "With spin–orbit coupling a gap in r²SCAN is usually too narrow, so it needn't be nearer the real one than the gap without.", "r²SCAN can choose the wrong magnetic order, or give one to a crystal that really has none."], "caution": "Some of these results are doubtful; see the notes after them.", "structure": {"cell": {"a": 6.72, "c": 5.935}, "sites": [["Ba", "2a", 0, 0, 0], ["Pt", "2d", 0, 0.5, 0], ["Cm", "4h", 0.174, 0.674, 0.5], ["O", "2b", 0, 0, 0.5], ["O", "8k", 0.359, 0.859, 0.253]], "relaxed_in": "r²SCAN", "starting_structure": "a guess, made by putting other elements into another crystal's structure, with its cell estimated from like compounds, by learned potentials and a fit to DFT's volumes"}, "values": {"is_altermagnet": false, "largest_spin_moment_within_a_sphere_μB": 6.31, "best_other_order_less_best_altermagnet_meV_per_magnetic_atom": -0.4}, "ground_state": {"method": "r²SCAN", "program": "dft", "energy_above_hull_meV_per_atom": 0, "magnetic_order": "antiferromagnetic"}, "notes_on_the_results": {"notes": ["In the calculated order, spins are parallel out to 3.31 Å, and opposed in all of the Cm–Cm pairs at 3.51 Å and in none at 4.97 Å. The real crystal's pattern can be another.", "It isn't an altermagnet, since a translation takes one spin's atoms to the other's, which makes the two spins' bands the same at every k-point. Of the orders that were searched, the best altermagnet lies within 0.5 meV per Cm of it, which is too close to rank. That compares the best order of each sort on the structure and k-points of the search's rougher runs, and so leaves out what each gains by relaxing. The two oppose about the same shares of the near pairs of spins, so a list of orders by those shares may show them as one.", "The remaining notes are on the crystal's structure and ground state.", "The ground state's band edges weren't searched for again with spin–orbit coupling, so its gap with that may be too wide."]}}